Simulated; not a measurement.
{"property": "the segregation of a surface solute to a step, and its effect on the step's energy", "crystal": "hcp Ru", "terrace": "(0001)", "step": "the B step (close-packed, with a triangular microfacet)", "guest": "Cu", "series": ["Solutes at the B step (close-packed, with a triangular microfacet) on Ru(0001), by the guest", "Cu as a solute at steps, by the surface and its step"], "method": "Plane-wave PAW DFT in VASP 6.6.1, in r²SCAN+rVV10, PBEsol and RPBE, with the datasets Cu and Ru (made for PBE), a cutoff of 400 eV and 0.3 eV of first-order Methfessel–Paxton smearing, from which the energies are extrapolated to none. In rVV10, b is 11.95. PBEsol relaxed the atoms, keeping their symmetry, until no force passed 0.019 eV/Å, with rough real-space projectors and 5 k-points in the whole zone. Each method's energy is a single point on that structure, stretched to the method's own bulk lattice, on 9 k-points in PBEsol and as dense a mesh in the others. The runs have no spin. There is no spin–orbit, zero-point or thermal term. No reconstruction was tried, though some real faces and edges have one. The slab is a (01-19) vicinal face of 138 atoms, about 5 layers thick with its lowest 69 atoms held, whose terraces are 10.5 Å wide on average, between A and B steps in turn. It has one guest in each 8.1 Å along the steps. All sites share that cell and k-mesh, and the single points have a dipole correction.", "definitions": "The guest took the place of one Ru atom in the top layer: in the terrace's middle, in the step's edge, or in its foot, which is the lower terrace's first bare row. It was also added against the step, where the next row would begin, and in each sort of hollow in the terrace's middle. Those slabs have one more Ru atom, which is counted at the bulk metal's energy, as if it came from a kink. Deeper sites, kinks and pairs of guests weren't tried, and any of them may lie lower. The binding is the lowest energy in the terrace's middle less the lowest at the step, so a positive one means that the guest gathers at steps. The ratio of occupancies is the Boltzmann factor of that alone, for dilute guests in equilibrium. The change in the step's energy is for moving one guest from the terraces to each 8.1 Å of step. Distances are PBEsol's, with the edge and the terrace's plane taken at the unrelaxed sites, and neighbours' coordinates are along the step, across it towards the lower terrace, and up from the terrace. A change in the work function is from the clean slab's, is converged only to about 0.04 eV, and is left out where a run's density hadn't settled enough for that.", "known_errors": "This method missed our check against 30 observations of whether a guest gathers at steps, which asked it to beat always guessing steps. The sign of r²SCAN+rVV10's binding was right in 27 of the 29 that it was run on, and PBEsol's and RPBE's in 28 of 30, exactly as many as by that guess. Every wrong sign was that of a binding within about 0.06 eV of zero, and r²SCAN+rVV10's for Fe in Pt compared unlike magnetic states. The test is weak: only two of the observed guests stay on terraces, several were seen as rows and not as single atoms, and it doesn't test the binding's size. Those counts are for our usual k-mesh. On a denser one, r²SCAN+rVV10's binding of S on Cu(100) goes from just under zero to 0.02 eV, which makes that sign wrong too. The cell's size is the largest numerical error that we found. In PBEsol tests of guests on Cu, Mo and Ru, terraces about 1.5 times as wide moved the binding by 0.01 to 0.12 eV, which is 5 to 40% of those over 0.1 eV. From five to seven layers, that of Cu in Mo ranged from 0.30 to 0.35 eV. From five to eight, that of In in Cu fell from 0.13 to 0.09 eV, though on a denser k-mesh only from 0.11 to 0.10. Denser meshes moved four guests' bindings by at most 0.02 eV (17%), but that of S on a thinner slab of Cu(100) from 0.03 to 0.06 eV. For 40 guests on Cu and Ag that we chose for their sensitivity to the mesh, one 1.4 times as dense each way as our usual one moved the bindings by a median of 0.03 eV and by at most 0.05 eV, and those over 0.1 eV by 4 to 30%. On Al, a mesh 1.7 times as dense each way as our usual one moved them by up to 0.05 eV, which took that of Ag from 0.25 to 0.20 eV (20%). Relaxing in each method moved those of In and O on Cu, which have no spin, by under 0.01 eV (5%). In r²SCAN+rVV10 it lowered that of Mo in Cu, whose moment differs between methods, by 0.03 eV (19%). Randomly moved starts found no lower site in four cases.", "binding_to_the_step_eV": {"r²SCAN+rVV10": 0.17, "PBEsol": 0.22, "RPBE": 0.17}, "agreement": "The methods agree on its sign, and their range is 29% of their mean.", "energies_relative_to_that_in_the_terrace_eV": {"in the edge": {"r²SCAN+rVV10": -0.17, "PBEsol": -0.22, "RPBE": -0.17}, "in the foot": {"r²SCAN+rVV10": 0.65, "PBEsol": 0.67, "RPBE": 0.63}, "added against the step": {"r²SCAN+rVV10": 0.03, "PBEsol": -0.04, "RPBE": -0.05}, "added on the terrace": {"r²SCAN+rVV10": 0.65, "PBEsol": 0.6, "RPBE": 0.43}}, "lowest_at_the_step": {"r²SCAN+rVV10": "in the edge", "PBEsol": "in the edge", "RPBE": "in the edge"}, "check_of_the_k_mesh": "On the relaxations' mesh, which is about 1.5 times as coarse each way, PBEsol's binding changes by +11 meV (5%), and its energies relative to the terrace by up to 47 meV. The values' own mesh usually errs by much less.", "log10_of_the_ratio_of_the_best_step_site's_occupancy_to_the_best_terrace_site's": {"25 °C": {"r²SCAN+rVV10": 2.8, "PBEsol": 3.7, "RPBE": 2.9}, "200 °C": {"r²SCAN+rVV10": 1.8, "PBEsol": 2.3, "RPBE": 1.8}, "400 °C": {"r²SCAN+rVV10": 1.2, "PBEsol": 1.6, "RPBE": 1.3}}, "change_in_the_step's_energy_at_this_coverage_meV_per_ang": {"r²SCAN+rVV10": -21, "PBEsol": -27, "RPBE": -21}, "clean_A_and_B_steps_mean_energy_from_thicker_slabs_meV_per_ang": {"r²SCAN+rVV10": 229, "PBEsol": 230, "RPBE": 187}, "sites": [{"site": 1, "place": "in the terrace", "nearest_atoms": "3 Ru beneath the surface at 2.64 to 2.65 Å and 6 Ru of the terrace at 2.71 to 2.74 Å", "above_the_terrace's_plane_ang": 0.02, "energy_relative_to_that_in_the_terrace_eV": {"r²SCAN+rVV10": 0.0, "PBEsol": 0.0, "RPBE": 0.0}, "neighbours_from_the_guest_ang": ["Ru 0.00 -1.54 -2.15", "Ru 1.33 0.76 -2.17", "Ru -1.33 0.76 -2.17", "Ru 1.36 2.34 -0.13", "Ru -1.36 2.34 -0.13", "Ru 1.36 -2.35 -0.09", "Ru -1.36 -2.35 -0.09", "Ru 2.74 -0.01 -0.10", "Ru -2.74 -0.01 -0.10"]}, {"site": 2, "place": "in the edge", "nearest_atoms": "1 Ru beneath the surface at 2.55 Å, 2 Ru of the foot at 2.61 Å, 2 Ru of the terrace at 2.65 Å and 2 Ru of the edge at 2.72 Å", "beyond_the_edge_ang": -0.08, "above_the_edge_ang": -0.07, "energy_relative_to_that_in_the_terrace_eV": {"r²SCAN+rVV10": -0.17, "PBEsol": -0.22, "RPBE": -0.17}, "neighbours_from_the_guest_ang": ["Ru 0.00 -1.46 -2.09", "Ru 1.33 0.89 -2.05", "Ru -1.33 0.89 -2.05", "Ru 1.35 -2.28 -0.02", "Ru -1.35 -2.28 -0.02", "Ru 2.72 -0.03 -0.06", "Ru -2.72 -0.03 -0.06"]}, {"site": 3, "place": "in the foot", "nearest_atoms": "2 Ru of the edge at 2.58 Å, 5 Ru beneath the surface at 2.61 to 2.75 Å, 2 Ru of the terrace at 2.68 Å and 2 Ru of the foot at 2.71 Å", "beyond_the_edge_ang": 0.83, "above_the_edge_ang": -2.1, "energy_relative_to_that_in_the_terrace_eV": {"r²SCAN+rVV10": 0.65, "PBEsol": 0.67, "RPBE": 0.63}, "neighbours_from_the_guest_ang": ["Ru -1.36 -0.95 1.98", "Ru 1.36 -0.95 1.98", "Ru 0.00 1.50 -2.14", "Ru -1.34 -0.81 -2.17", "Ru 1.34 -0.81 -2.17", "Ru -1.36 2.31 -0.07", "Ru 1.36 2.31 -0.07", "Ru 2.71 -0.02 0.02", "Ru -2.71 -0.02 0.02", "Ru -1.35 -2.40 -0.04", "Ru 1.35 -2.40 -0.04"]}, {"site": 4, "place": "added against the step", "nearest_atoms": "1 Ru of the foot at 2.46 Å, 2 Ru of the terrace at 2.59 Å and 2 Ru of the edge at 2.67 Å", "beyond_the_edge_ang": 2.22, "above_the_edge_ang": -0.15, "energy_relative_to_that_in_the_terrace_eV": {"r²SCAN+rVV10": 0.03, "PBEsol": -0.04, "RPBE": -0.05}, "neighbours_from_the_guest_ang": ["Ru 0.00 -1.44 -2.00", "Ru 1.36 0.92 -2.00", "Ru -1.36 0.92 -2.00", "Ru 1.35 -2.30 0.05", "Ru -1.35 -2.30 0.05"]}, {"site": 5, "place": "added on the terrace, in an hcp hollow", "nearest_atoms": "3 Ru of the terrace at 2.49 to 2.50 Å", "above_the_terrace's_plane_ang": 1.88, "energy_relative_to_that_in_the_terrace_eV": {"r²SCAN+rVV10": 0.65, "PBEsol": 0.6, "RPBE": 0.43}, "change_in_the_work_function_eV": {"PBEsol": -0.15}, "neighbours_from_the_guest_ang": ["Ru 0.00 -1.57 -1.93", "Ru 1.37 0.79 -1.94", "Ru -1.37 0.79 -1.94"]}, {"site": 6, "place": "added on the terrace, in an fcc hollow", "nearest_atoms": "3 Ru of the terrace at 2.51 Å", "above_the_terrace's_plane_ang": 1.91, "energy_above_this_place's_lowest_in_the_relaxations_eV": {"PBEsol": 0.02}}], "clean_slab_in_PBEsol": {"work_function_eV": 4.86, "atom_of_the_terrace": {"neighbours_within_3.1_ang": 9, "filled_d_states'_centre_relative_to_the_Fermi_level_eV": -2.71}, "atom_of_the_foot": {"neighbours_within_3.1_ang": 11, "filled_d_states'_centre_relative_to_the_Fermi_level_eV": -3.09}, "atom_of_the_edge": {"neighbours_within_3.1_ang": 7, "filled_d_states'_centre_relative_to_the_Fermi_level_eV": -2.6}}, "bulk_lattices_ang": {"r²SCAN+rVV10": {"a": 2.701, "c": 4.253}, "PBEsol": {"a": 2.687, "c": 4.235}, "RPBE": {"a": 2.728, "c": 4.299}}, "run_times": ["r²SCAN+rVV10 fit of a bulk lattice, in VASP (2 atoms): 517 s on 16 vCPUs (AMD EPYC).", "PBEsol fit of a bulk lattice, in VASP (2 atoms): 189 s on 16 vCPUs (AMD EPYC).", "RPBE fit of a bulk lattice, in VASP (2 atoms): 158 s on 16 vCPUs (AMD EPYC).", "PBEsol relaxation of a slab, in VASP, 10 runs (46 to 139 atoms): 730 to 3,834 s each on 32 vCPUs (AMD EPYC).", "PBEsol single point of a slab, in VASP, 10 runs (138 to 139 atoms): 1,857 to 5,077 s each on 32 vCPUs (AMD EPYC, Intel Xeon).", "r²SCAN+rVV10 single point of a slab, in VASP, 8 runs (138 to 139 atoms): 2,709 to 4,774 s each on 32 vCPUs (AMD EPYC).", "RPBE single point of a slab, in VASP, 8 runs (138 to 139 atoms): 1,553 to 3,810 s each on 32 vCPUs (AMD EPYC, Intel Xeon)."]}